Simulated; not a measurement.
{"property": "local vibrational modes of a defect", "host": "wurtzite GaN", "formula": "GaN", "defect": "Ca on a site of Ga paired with Si on a site of Ga", "symbol": "Ca_Ga–Si_Ga", "charge": "0", "space_group_of_the_host": "P6_3mc", "series": ["Local modes of Si on a site of Ga paired with another defect, in wurtzite GaN", "Local modes of Ca_Ga–Si_Ga in wurtzite GaN, by charge", "Local modes of Ca_Ga–Si_Ga(0) across hosts"], "method": "Every value is calculated by DFT, and not measured, in the plane-wave PAW program VASP 6.6.1, and is in the meta-GGA r²SCAN unless it's under another method's name. The cell has 72 sites, on the lattice of r²SCAN in our DFT code, with one mean-value k-point, a cutoff of 500 eV and the PAW files Ca_sv_GW, Ga_d_GW, N_GW_new and Si. Each run began with a rough one in PBEsol. The form and spin that it starts from were the lowest at this charge in HSE06, in a search of many sites, shapes and spins in our DFT code, on an earlier build, in which this charge is stable for some Fermi levels. That leaves out states whose carrier spreads into the host's bands. Such a search misses a lower form in about 4% of cases. r²SCAN relaxed that start, and moved the light atom (Si#1) by ±0.02 Å along three axes. The other force constants began as the perfect supercell's in r²SCAN, with guessed springs for new bonds. Those that a local mode needs were then calculated, by further moves along it, until at least 95% of it lay along calculated moves. That analysis is by our own code. To compare methods, the screened hybrid HSE06 and the GGAs PBEsol and RPBE were each set to relax the defect in that cell, and to move it there along the highest of those modes, up to three (only the highest of a degenerate set), allowing for a small change in their shape. All keep that one lattice. Each method's own would change its values. There is no dispersion term, spin–orbit coupling, temperature or zero-point expansion of the lattice.", "lab_check": "For modes of heavier atoms, r²SCAN passed a check against 45 measured lines in semiconductors, with none in an oxide. It found no mode for one. Its harmonic values of the rest were 2.0% off on average and 9% at worst, and its changes between defects in one host were 8% off, with the right sign in 269 of the 270 that were over 3%. HSE06 was about 2% off, and PBEsol and RPBE 3 to 4% too low. Over both H and heavier atoms, 45 isotope shifts were 4.6% off. Most of the measured lines were read in abstracts, reviews and tables, and no mode in a gap of the host's bands was among them.", "known_error": "In 95 defects in oxides, nitrides and other crystals with wide gaps, a cell of about twice this size changed local modes by 0.5% on average and 2.6% at most, but for one that relaxed otherwise. A 2×2×2 k-mesh changed those of about 120 defects by 0.2% on average and 3% at most. Harder PAW files at 950 eV changed 115 defects' modes by 0.5% on average and 7% at most. Moving every atom changed three defects' by at most 0.2%. A mode near a band's edge can count as local in one cell and not in another, and one can be missed if it's weakly localised, above all in a gap, or if it lies mostly on a displaced neighbour. Under 1,000 cm⁻¹ HSE06's values, which come from its forces, are now and then rough. ", "definitions": "A local mode here lies outside the perfect crystal's phonon bands (over 1% above their top, or in a gap and 2.5% clear of them), and has at least 30% of its kinetic energy on the light atoms and their neighbours. The defect's other atoms may have modes of their own, which are given apart, and only where they were calculated and lie over 2% above the bands. The point group is that of the atoms within about 3 Å of the defect, to 0.05 Å. Modes that it makes degenerate are given as one, at their mean, since the cell's shape and its k-points can split them, and can lower the point group too. Wavenumbers are harmonic unless they're called anharmonic, and are for each element's commonest isotope. Whether a mode shows in infrared absorption or Raman scattering isn't calculated. A light atom's force constants and own wavenumbers are with every other atom held, along its three principal axes, and aren't lines of a spectrum. Its quartiles are those of the wavenumbers among which its kinetic energy along that axis is shared once all atoms move. Inside the host's bands these are rough, since they rest mostly on the perfect crystal's force constants, and are no sharp lines. A small v is a vacancy.", "structure_in_r²SCAN": {"shape": "One Ca lies on a 4-fold site of Ga, with 4 N at 2.21 to 2.26 Å. One Si lies on a 4-fold site of Ga, with 4 N at 1.72 to 1.80 Å. Those two atoms are 3.24 Å apart.", "point_group": "C1", "atoms_Å": {"Si#1": "0.000 0.000 0.000", "N#2": "-0.169 1.579 -0.652", "N#3": "-1.425 -0.895 -0.565", "N#4": "1.495 -0.804 -0.567", "N#5": "0.051 0.024 1.797", "Ca#6": "1.640 2.790 -0.063", "N#7": "1.644 2.776 -3.146", "N#8": "3.472 1.741 -0.705", "N#9": "1.660 4.904 -0.702", "Ga#10": "-1.575 2.733 0.025"}, "largest_force_left_eV/Å": 0.006}, "electrons_in_r²SCAN": {"net_spin_μB": 0, "least_gap_within_one_spin_at_the_k_point_eV": 3.47, "energies_of_other_net_spins_above_it_unrelaxed_eV": {"2 μB": 3.47}}, "top_of_the_host's_phonon_bands_in_r²SCAN": "742 cm⁻¹, from the force constants of a perfect cell of 156 sites. Those lack the long-range field of the longest longitudinal optical waves, which may lie higher, or in a gap. Without that field a gap among the optical bands can also close, and a mode in it then isn't listed.", "local_modes": [{"r²SCAN_wavenumber_cm⁻¹": 883, "degeneracy": 1, "lies": "19% above the host's phonon bands", "motion": "It mainly stretches N#2–Si#1.", "shares_of_its_kinetic_energy": {"N#2": 0.72, "Si#1": 0.23}, "moves_for_a_longest_of_1": {"Si#1": "0.06 -0.36 0.15", "N#2": "-0.13 0.92 -0.36", "N#3": "-0.07 -0.05 -0.02", "N#7": "-0.04 -0.01 0.04"}, "changes_of_bonds_with_those_moves": {"Si#1–N#2": 1.4, "Si#1–N#4": -0.15, "Si#1–N#5": -0.12}, "direction_of_Si#1's_move": "68° from the c axis", "isotopes_in_r²SCAN": [{"change": "³⁰Si in place of ²⁸Si at Si#1", "wavenumber_cm⁻¹": 876, "shift_cm⁻¹": -6.5}, {"change": "¹⁵N in place of ¹⁴N at N#2", "wavenumber_cm⁻¹": 862, "shift_cm⁻¹": -21.0}], "by_method_cm⁻¹": {"r²SCAN": 883, "HSE06": 882, "PBEsol": 859, "RPBE": 876}, "methods'_range_as_%_of_their_mean": 2.8}, {"r²SCAN_wavenumber_cm⁻¹": 793, "degeneracy": 1, "lies": "7% above the host's phonon bands", "motion": "It mainly stretches N#3–Si#1.", "shares_of_its_kinetic_energy": {"N#3": 0.62, "Si#1": 0.19}, "moves_for_a_longest_of_1": {"Si#1": "0.29 0.24 0.09", "N#3": "-0.72 -0.66 -0.22", "N#4": "0.00 -0.08 -0.02", "N#5": "-0.05 -0.06 0.05", "N#7": "0.03 0.05 -0.04", "N#8": "0.08 0.11 -0.01", "N#9": "0.07 0.06 0.04"}, "changes_of_bonds_with_those_moves": {"Si#1–N#2": -0.12, "Si#1–N#3": 1.36}, "isotopes_in_r²SCAN": [{"change": "³⁰Si in place of ²⁸Si at Si#1", "wavenumber_cm⁻¹": 788, "shift_cm⁻¹": -4.8}, {"change": "¹⁵N in place of ¹⁴N at N#3", "wavenumber_cm⁻¹": 777, "shift_cm⁻¹": -15.4}], "by_method_cm⁻¹": {"r²SCAN": 793, "HSE06": 798, "PBEsol": 771, "RPBE": 785}, "methods'_range_as_%_of_their_mean": 3.5}, {"r²SCAN_wavenumber_cm⁻¹": 767, "degeneracy": 1, "lies": "3% above the host's phonon bands, but so near them that the longest longitudinal optical waves, which the cell lacks, may reach it", "motion": "It mainly stretches N#4–Si#1.", "shares_of_its_kinetic_energy": {"N#4": 0.48, "Si#1": 0.14, "N#8": 0.07, "N#5": 0.03}, "moves_for_a_longest_of_1": {"Si#1": "-0.32 0.17 0.08", "N#2": "0.06 0.13 -0.09", "N#3": "-0.05 -0.14 -0.05", "N#4": "0.83 -0.46 -0.32", "N#5": "0.09 -0.05 0.23", "N#8": "-0.11 -0.37 0.07", "N#9": "-0.12 0.05 0.05"}, "changes_of_bonds_with_those_moves": {"Si#1–N#4": 1.37, "Si#1–N#5": 0.15}, "isotopes_in_r²SCAN": [{"change": "³⁰Si in place of ²⁸Si at Si#1", "wavenumber_cm⁻¹": 764, "shift_cm⁻¹": -3.3}, {"change": "¹⁵N in place of ¹⁴N at N#4", "wavenumber_cm⁻¹": 756, "shift_cm⁻¹": -11.1}], "by_method_cm⁻¹": {"r²SCAN": 767, "HSE06": 772, "PBEsol": 745, "RPBE": 762}, "methods'_range_as_%_of_their_mean": 3.5}, {"r²SCAN_wavenumber_cm⁻¹": 761, "degeneracy": 1, "lies": "3% above the host's phonon bands, but so near them that the longest longitudinal optical waves, which the cell lacks, may reach it", "motion": "It's mostly a motion of other atoms, with under a tenth of its kinetic energy on Si#1.", "shares_of_its_kinetic_energy": {"N#5": 0.27, "N#9": 0.14, "N#8": 0.13, "Si#1": 0.09}, "moves_for_a_longest_of_1": {"Si#1": "-0.07 -0.01 -0.39", "N#2": "0.01 0.16 0.07", "N#3": "-0.01 -0.03 0.10", "N#4": "0.18 -0.15 0.03", "N#5": "0.04 -0.02 1.00", "N#7": "0.08 0.05 -0.03", "N#8": "0.34 0.60 -0.09", "N#9": "0.72 -0.01 -0.14"}, "changes_of_bonds_with_those_moves": {"Si#1–N#3": -0.19, "Si#1–N#4": 0.15, "Si#1–N#5": 1.39}, "isotopes_in_r²SCAN": [{"change": "³⁰Si in place of ²⁸Si at Si#1", "wavenumber_cm⁻¹": 759, "shift_cm⁻¹": -1.9}]}, {"r²SCAN_wavenumber_cm⁻¹": 522, "degeneracy": 1, "lies": "in the gap between the host's phonon bands, from 342 to 538 cm⁻¹", "motion": "It's mostly a motion of other atoms, with under a tenth of its kinetic energy on Si#1.", "shares_of_its_kinetic_energy": {"N#5": 0.36, "N#4": 0.17, "N#2": 0.14, "N#3": 0.04, "Ca#6": 0.03, "N#8": 0.02}, "moves_for_a_longest_of_1": {"Si#1": "0.08 -0.06 -0.03", "N#2": "-0.09 -0.28 -0.54", "N#3": "-0.05 -0.08 0.33", "N#4": "-0.17 -0.62 0.22", "N#5": "0.09 1.00 0.00", "Ca#6": "0.13 0.05 -0.09", "N#7": "0.07 0.09 -0.06", "N#8": "-0.21 0.05 0.08", "N#9": "0.02 -0.14 0.06"}, "isotopes_in_r²SCAN": [{"change": "¹⁵N in place of ¹⁴N at N#5", "no_value": "It then mixes with other modes, or no longer counts as local."}]}, {"r²SCAN_wavenumber_cm⁻¹": 510, "degeneracy": 1, "lies": "in the gap between the host's phonon bands, from 342 to 538 cm⁻¹", "motion": "It's mostly a motion of other atoms, with under a tenth of its kinetic energy on Si#1.", "shares_of_its_kinetic_energy": {"N#4": 0.23, "N#2": 0.21, "N#7": 0.2, "N#3": 0.11, "Ca#6": 0.03, "N#5": 0.02}, "moves_for_a_longest_of_1": {"Si#1": "-0.06 -0.06 -0.01", "N#2": "-0.87 -0.30 -0.29", "N#3": "0.38 -0.55 -0.22", "N#4": "0.57 0.71 0.41", "N#5": "-0.26 0.17 0.00", "Ca#6": "0.16 0.11 0.05", "N#7": "0.00 0.02 0.92", "N#8": "0.16 0.01 0.05", "N#9": "-0.01 0.23 -0.02", "Ga#10": "0.06 -0.01 -0.01"}}, {"r²SCAN_wavenumber_cm⁻¹": 413, "degeneracy": 1, "lies": "in the gap between the host's phonon bands, from 342 to 538 cm⁻¹", "shares_of_its_kinetic_energy": {"Si#1": 0.39, "N#2": 0.12, "N#5": 0.07, "Ga#10": 0.06, "N#4": 0.06, "Ca#6": 0.04, "N#3": 0.03}, "moves_for_a_longest_of_1": {"Si#1": "0.06 -0.95 0.29", "N#2": "0.11 -0.70 0.36", "N#3": "-0.11 -0.40 0.03", "N#4": "0.09 -0.55 0.07", "N#5": "0.05 -0.54 0.23", "Ca#6": "0.21 0.15 0.05", "N#8": "0.02 -0.05 -0.04", "N#9": "-0.01 0.11 -0.05", "Ga#10": "-0.17 0.20 0.03"}, "changes_of_bonds_with_those_moves": {"Si#1–N#2": 0.21}, "direction_of_Si#1's_move": "73° from the c axis", "isotopes_in_r²SCAN": [{"change": "³⁰Si in place of ²⁸Si at Si#1", "wavenumber_cm⁻¹": 407, "shift_cm⁻¹": -5.7}]}, {"r²SCAN_wavenumber_cm⁻¹": 399, "degeneracy": 1, "lies": "in the gap between the host's phonon bands, from 342 to 538 cm⁻¹", "shares_of_its_kinetic_energy": {"Si#1": 0.41, "N#4": 0.13, "N#3": 0.11, "N#5": 0.04, "Ca#6": 0.03}, "moves_for_a_longest_of_1": {"Si#1": "-1.00 -0.01 0.09", "N#2": "-0.25 0.02 0.03", "N#3": "-0.72 -0.03 -0.05", "N#4": "-0.79 -0.02 0.08", "N#5": "-0.41 0.02 0.05", "Ca#6": "0.14 0.17 0.06", "N#7": "0.00 -0.01 0.08", "N#9": "-0.01 0.09 -0.03", "Ga#10": "0.08 -0.08 -0.03"}, "changes_of_bonds_with_those_moves": {"Si#1–N#3": -0.17, "Si#1–N#4": 0.18}, "direction_of_Si#1's_move": "85° from the c axis", "isotopes_in_r²SCAN": [{"change": "³⁰Si in place of ²⁸Si at Si#1", "wavenumber_cm⁻¹": 393, "shift_cm⁻¹": -5.7}]}, {"r²SCAN_wavenumber_cm⁻¹": 396, "degeneracy": 1, "lies": "in the gap between the host's phonon bands, from 342 to 538 cm⁻¹", "shares_of_its_kinetic_energy": {"Si#1": 0.42, "N#5": 0.12, "N#4": 0.06, "N#3": 0.06, "N#2": 0.03}, "moves_for_a_longest_of_1": {"Si#1": "-0.05 -0.28 -0.96", "N#2": "-0.02 -0.04 -0.35", "N#3": "-0.17 -0.16 -0.48", "N#4": "0.05 -0.19 -0.50", "N#5": "-0.02 -0.22 -0.74", "Ca#6": "0.13 0.08 -0.01", "N#9": "0.00 0.05 -0.02", "Ga#10": "-0.04 0.04 0.01"}, "changes_of_bonds_with_those_moves": {"Si#1–N#3": -0.11, "Si#1–N#4": -0.1, "Si#1–N#5": 0.22}, "direction_of_Si#1's_move": "16° from the c axis", "isotopes_in_r²SCAN": [{"change": "³⁰Si in place of ²⁸Si at Si#1", "wavenumber_cm⁻¹": 390, "shift_cm⁻¹": -5.8}, {"change": "¹⁵N in place of ¹⁴N at N#5", "wavenumber_cm⁻¹": 394, "shift_cm⁻¹": -1.8}]}], "light_atoms_in_r²SCAN": [{"atom": "Si#1", "neighbours_Å": {"N#2": 1.716, "N#3": 1.776, "N#4": 1.79, "N#5": 1.798}, "principal_axes": [{"axis": "-0.09 0.94 -0.33", "force_constant_eV/Å²": 35.9, "own_wavenumber_cm⁻¹": 591, "quartiles_cm⁻¹": [410, 410, 790]}, {"axis": "0.96 0.17 0.23", "force_constant_eV/Å²": 29.6, "own_wavenumber_cm⁻¹": 536, "quartiles_cm⁻¹": [400, 400, 670]}, {"axis": "0.27 -0.30 -0.92", "force_constant_eV/Å²": 27.4, "own_wavenumber_cm⁻¹": 516, "quartiles_cm⁻¹": [400, 400, 650]}]}], "bonds_by_method_Å": {"mean from Si#1 to N#2 and N#3": {"r²SCAN": 1.746, "HSE06": 1.747, "PBEsol": 1.755, "RPBE": 1.748}}, "host_crystal": {"primitive_cell_Å": ["3.1839 0.0000 0.0000", "-1.5920 2.7574 0.0000", "0.0000 0.0000 5.1846"], "supercell_matrices": {"72 sites": [[-2, 1, 1], [2, -1, 1], [3, 3, 1]]}}, "run_times": ["r²SCAN relaxation, force constants and local modes, in VASP, in the small cell (72 atoms): 8,070 s on 16 vCPUs (Intel Xeon).", "HSE06 relaxation and displacements, in VASP, in the small cell (72 atoms): 4,078 s on 32 vCPUs (AMD EPYC).", "PBEsol relaxation and displacements, in VASP, in the small cell (72 atoms): 567 s on 16 vCPUs (Intel Xeon).", "RPBE relaxation and displacements, in VASP, in the small cell (72 atoms): 640 s on 16 vCPUs (AMD EPYC).", "r²SCAN single point at another spin, in VASP, in the small cell (72 atoms): 294 s on 16 vCPUs (AMD EPYC)."]}